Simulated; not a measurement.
{"formula": "SrY7", "space_group": "Fm-3m", "property": "plasma frequency and Fermi velocity", "method": {"name": "r²SCAN", "program": "The DFT code and BoltzTraP2 26.3.1", "known_error": "In our tests on 28 metals, its plasma frequencies missed the measured ones by 13% in the median and were mostly too high, most of all in the magnets Fe and FeSn, at 1.7 and 2.6 times the measured."}, "notes": ["BoltzTraP2 interpolated the bands from 3249 irreducible k-points. The sums over the Fermi surface are at 300 K, without spin–orbit coupling, averaged over magnetic domains. The plasma frequency is Drude's, unscreened. All electrons are taken to have one mean free path λ, which isn't calculated. Correlations that make electrons heavier are left out.", "These are the figures of the magnetic order that is given, and can change much with that order.", "The remaining notes are on the crystal's structure and ground state.", "r²SCAN can give a metal moments that are too large, or that the real one lacks, and can choose the wrong order."], "caution": "The crystal's structure or ground state is in some doubt; see the notes after the results.", "structure": {"cell": {"a": 10.458}, "sites": [["Y", "4a", 0, 0, 0], ["Y", "24d", 0, 0.25, 0.25], ["Sr", "4b", 0.5, 0.5, 0.5]], "relaxed_in": "r²SCAN", "starting_structure": "a guess, made by putting other elements into a known structure and scaling its cell"}, "values": {"plasma_frequency_eV": 1.58, "rms_fermi_velocity_1e5_m_per_s": 2.05, "resistivity_times_mean_free_path_1e-16_ohm_m2": 46.2}, "ground_state": {"method": "r²SCAN", "program": "dft", "energy_above_hull_meV_per_atom": 155, "magnetic_order": "antiferromagnetic"}, "notes_on_the_results": {"notes": ["On their own k-mesh, these sums have 0.81 states per eV and atom at the Fermi level.", "The remaining notes are on the crystal's structure and ground state.", "In its magnetic order, a distortion strains the crystal by up to 2.7%, which is averaged out in the structure that is given."]}, "run_times": {"this_property": ["r²SCAN single point with band energies, 16 runs (16 atoms, 216 k-points, spin-polarised): from 2.3 min (bands at 36 k-points) to 5.2 min (bands at 650 k-points) on 16 vCPUs (AMD EPYC), summing to 62 min.", "BoltzTraP2, band interpolation and Boltzmann transport, 5 runs (16 atoms, 28 bands): from 4 s (36 irreducible k-points) to 12 s (1,186 irreducible k-points) on 4 vCPUs (AMD EPYC), summing to 29 s.", "BoltzTraP2, band interpolation and Boltzmann transport (16 atoms, 28 bands, 3,249 irreducible k-points): 47 s on 32 vCPUs (Intel Xeon).", "Together these used 17 vCPU-hours."]}}